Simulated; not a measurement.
{"property": "how strain changes a point defect's energies", "host": "monoclinic ZrO2", "formula": "ZrO2", "defect": "Sr on a site of Zr paired with Ti on a site of Zr", "symbol": "Sr_Zr–Ti_Zr", "method": "Plane-wave PAW DFT, in a supercell of 144 sites with one k-point away from Γ, Gaussian smearing of 0.01 eV and no symmetry, at 0 K and without vibrations, dispersion or spin–orbit coupling. Each charge starts from its own lowest site, structure and spin, which a search of many sites, rebonded shapes and random moves had found in r²SCAN and HSE06, without strain and with an older build. HSE06 relaxed the atoms to 0.005 eV/Å without strain, and to 0.01 at each strain of the series. DD-r²SCAN and r²SCAN each moved the atoms again, without strain. Each method has its own lattice and elastic constants, and its cutoff's middle is 510 eV in HSE06, 570 eV in DD-r²SCAN and 570 eV in r²SCAN. DD-r²SCAN is a dielectric-dependent global hybrid on r²SCAN, whose 20.6% of exact exchange is the inverse of r²SCAN's optical permittivity. Each relaxed cell was searched for lower electronic states, with an open shell's net spin held. A strained one starts from the unstrained structure and magnetic order, so another form may come lower under strain. Dipoles come from the stress less the perfect supercell's, averaged over the defect's own symmetry. Charged formation energies have Kumagai and Oba's correction, with r²SCAN's static permittivity and its slope in the strain. Their dipoles take the band edge's own slope, in place of the program's estimated offset.", "known_error": "Against measurements, and as a share of their mean size, HSE06 missed the volumes of 12 dopants in Si, Ge, GaAs and diamond by 20% on average, the pressure shifts of 16 levels in Si, Ge, GaAs and InP by 19%, and the traceless dipoles of 6 defects in Si and diamond by 26%, with every clear sign right. Most of those levels' shifts are largely the band's own. No other host was checked, and so no oxide or nitride.", "definitions": "Strain and stress are positive in tension. The conventional cell's a lies along x and its b in the plane of x and y, and tensors are listed as xx, yy, zz, yz, xz and xy. The elastic dipole is minus the formation energy's slope in the strain, with the atoms' chemical potentials fixed. The relaxation volume is that energy's slope in the pressure, where 1 Å³ is 6.24 meV/GPa. It's the crystal's change of volume at a fixed number of sites. An atom's listed neighbours are only its nearest, and may leave out bonds that are over about a tenth longer. A charged defect's values depend on where its electrons go, and have the Fermi level tied to the valence band's top unless they name the conduction band. Where a strain splits either edge, dipoles and slopes take its mean, while the series takes the highest valence state and the lowest conduction one. Under biaxial strain the crystal is a film on the named plane with a free face, and under uniaxial stress a bar along the named direction with free sides, both by linear elasticity. The values hold only for the printed form and its copies under the host's symmetry. Any form on an unlike site or along an unlike bond wasn't strained, though it can lie close in energy and have slopes of the other sign.", "notes": ["At the charge -3: In the search this pair lay above its separated parts at every Fermi level, so it isn't bound, and would last only while they can't move.", "By the search it can also take the charge 0, at which it wasn't strained.", "All the methods share a supercell and k-point that needn't have the host's symmetry. Where an unpaired electron has nearly equal orbitals to choose from, that can pick one or turn the dipole."], "host_crystal": {"space_group": "P2_1/c", "a_b_c_Å": {"HSE06": [5.15, 5.197, 5.323], "DD-r²SCAN": [5.135, 5.199, 5.305], "r²SCAN": [5.153, 5.225, 5.33]}, "β_in_HSE06_degrees": 99.6, "volume_per_atom_Å3": {"HSE06": 11.71, "DD-r²SCAN": 11.65, "r²SCAN": 11.8}, "bulk_modulus_GPa": {"HSE06": 203, "DD-r²SCAN": 185, "r²SCAN": 176}, "elastic_constants_in_HSE06_GPa": {"C11": 344, "C12": 177, "C13": 107, "C15": 45, "C22": 393, "C23": 170, "C25": -6, "C33": 293, "C35": 1, "C44": 87, "C46": -10, "C55": 92, "C66": 130}, "band_gap_eV": {"HSE06": 5.3, "DD-r²SCAN": 6.02, "r²SCAN": 4.15}, "gap_under_pressure_meV_per_GPa": {"HSE06": -3.6, "DD-r²SCAN": 1.9, "r²SCAN": 0.8}, "dipole_to_add_per_unit_charge_for_the_conduction_band_in_HSE06_eV": [0.1, 3.7, -3.5, 0.0, -2.1, 0.0]}, "states": [{"charge": -2, "net_spin_μB": 0, "structure_in_HSE06": {"point_group_within_0.1_Å": "1", "in_words": "One Sr has 7 O at 2.28 to 2.51 Å, and lies 0.19 Å from a site of Zr, which in the perfect crystal has 7 neighbours at a mean 2.15 Å. One Ti has 6 O at 1.75 to 2.20 Å, and lies 0.20 Å from a site of Zr, which in the perfect crystal has 7 neighbours at a mean 2.15 Å. The host's other largest moves are O by 0.49 Å and O by 0.41 Å.", "nearest_atoms_Å": ["Sr 1.35 -1.28 -0.26", "Ti -1.34 1.28 0.26", "O -0.63 -0.02 -0.68", "O 0.22 2.31 0.47", "O -0.66 0.53 1.99", "O -2.11 2.51 -1.20", "O -2.95 0.13 1.04", "O -2.55 2.75 1.37", "O 0.22 -3.12 0.49", "O 2.26 0.23 1.27", "O 0.59 -2.12 -2.35", "O 2.71 0.27 -1.57", "O 3.13 -2.60 -1.38", "O 2.67 -2.54 1.46", "O -2.85 -0.06 -1.77"]}, "Bader_charges_and_volumes_in_HSE06": "Sr +1.60 e and 14.4 Å³; Ti +2.40 e and 7.1 Å³; the perfect host's O -1.36 e and 12.7 Å³; the perfect host's Zr +2.73 e and 9.8 Å³", "elastic_dipole_eV": {"HSE06": [19.2, 9.2, 9.7, 1.5, 3.6, 6.9], "DD-r²SCAN": [20.1, 8.8, 11.8, 1.5, 3.5, 7.0], "r²SCAN": [19.1, 8.5, 11.1, 1.5, 3.5, 6.5]}, "relaxation_volume_Å3": {"HSE06": 10.1, "DD-r²SCAN": 12.4, "r²SCAN": 12.3}, "relaxation_volume_with_the_Fermi_level_at_the_conduction_band_Å3": {"HSE06": 11.2, "DD-r²SCAN": 11.8, "r²SCAN": 12.1}, "slopes_of_the_formation_energy": {"meV_per_%_of_biaxial_strain": {"(0 0 1)": {"HSE06": -177, "DD-r²SCAN": -158, "r²SCAN": -153}}, "meV_per_%_of_strain_under_uniaxial_stress": {"[1 0 0]": {"HSE06": -124, "DD-r²SCAN": -140, "r²SCAN": -130}}}}, {"charge": -3, "net_spin_μB": 1, "structure_in_HSE06": {"point_group_within_0.04_Å": "1", "in_words": "One Sr has 7 O at 2.29 to 2.50 Å, and lies 0.17 Å from a site of Zr, which in the perfect crystal has 7 neighbours at a mean 2.15 Å. One Ti has 1 O at 1.85 Å and 5 O at 2.01 to 2.21 Å, and lies 0.17 Å from a site of Zr, which in the perfect crystal has 7 neighbours at a mean 2.15 Å. The host's other largest moves are O by 0.41 Å and O by 0.38 Å. The largest moments, in μB, are 0.87 on Ti.", "nearest_atoms_Å": ["Sr 1.38 -1.26 -0.26", "Ti -1.37 1.26 0.26", "O -0.62 -0.14 -0.69", "O 0.30 2.37 0.48", "O -0.66 0.54 2.05", "O -2.55 2.77 1.36", "O -3.04 0.10 1.11", "O -2.12 2.65 -1.30", "O 0.24 -3.11 0.48", "O 2.28 0.25 1.27", "O 0.62 -2.10 -2.37", "O 2.73 0.29 -1.57", "O 3.16 -2.58 -1.38", "O 2.68 -2.52 1.47", "O -2.86 0.01 -1.73"]}, "Bader_charges_and_volumes_in_HSE06": "Sr +1.59 e and 14.3 Å³; Ti +2.06 e and 8.4 Å³", "elastic_dipole_eV": {"HSE06": [26.9, 14.3, 9.7, 0.2, 3.6, 5.9], "DD-r²SCAN": [28.3, 14.0, 12.6, 0.2, 3.5, 5.9], "r²SCAN": [26.2, 12.7, 11.6, 0.3, 3.2, 5.8]}, "relaxation_volume_Å3": {"HSE06": 13.0, "DD-r²SCAN": 15.9, "r²SCAN": 15.5}, "relaxation_volume_with_the_Fermi_level_at_the_conduction_band_Å3": {"HSE06": 14.7, "DD-r²SCAN": 15.0, "r²SCAN": 15.1}, "slopes_of_the_formation_energy": {"meV_per_%_of_biaxial_strain": {"(0 0 1)": {"HSE06": -305, "DD-r²SCAN": -283, "r²SCAN": -261}}, "meV_per_%_of_strain_under_uniaxial_stress": {"[1 0 0]": {"HSE06": -180, "DD-r²SCAN": -198, "r²SCAN": -184}}}}], "levels": [{"transition": "(-2/-3)", "above_the_valence_band_eV": {"HSE06": 4.4, "DD-r²SCAN": 4.72, "r²SCAN": 3.91}, "growth_of_its_distance_from_the_valence_band_meV_per_GPa": {"HSE06": 18, "DD-r²SCAN": 22, "r²SCAN": 20}, "growth_of_its_distance_from_the_conduction_band_meV_per_GPa": {"HSE06": -22, "DD-r²SCAN": -20, "r²SCAN": -19}}], "agreement_of_the_methods": "Each of the defect's volumes and slopes has 3 methods. Of the 10 that aren't close to zero, they agree on every sign, and their range is a median 14% of the largest size. They agree on the order of the charges' volumes.", "series_in_HSE06": {"hydrostatic_pressure": {"volume_change_%": [-1.5, 0.0, 1.5], "pressure_GPa": [2.91, 0.0, -3.05], "band_gap_eV": [5.294, 5.296, 5.311], "charge_-2": {"change_in_formation_energy_meV": [206, 0, -183], "mean_distance_from_Sr_to_its_7_nearest_O_Å": [2.39, 2.403, 2.418], "mean_distance_from_Ti_to_its_2_nearest_O_Å": [1.817, 1.821, 1.826]}, "charge_-3": {"change_in_formation_energy_meV": [269, 0, -238], "mean_distance_from_Sr_to_its_7_nearest_O_Å": [2.384, 2.398, 2.413], "mean_distance_from_Ti_to_its_3_nearest_O_Å": [1.978, 1.974, 1.976]}, "(-2/-3)_above_the_valence_band_eV": [4.466, 4.403, 4.348]}, "biaxial_strain_on_(0 0 1)": {"strain_%": [-2.0, -1.0, 0.0, 1.0, 2.0], "stress_GPa": [-8.19, -4.09, 0.0, 3.97, 7.74], "volume_change_per_unit_strain": 1.05, "band_gap_eV": [5.553, 5.396, 5.296, 5.226, 5.17], "rise_of_the_valence_top_beyond_its_mean_slope_meV": [-42, -12, 0, -10, -36], "charge_-2": {"change_in_formation_energy_meV": [384, 190, 0, -170, -326], "mean_distance_from_Sr_to_its_7_nearest_O_Å": [2.384, 2.393, 2.403, 2.414, 2.426], "mean_distance_from_Ti_to_its_2_nearest_O_Å": [1.811, 1.815, 1.821, 1.827, 1.833]}, "charge_-3": {"change_in_formation_energy_meV": [668, 327, 0, -287, -545], "mean_distance_from_Sr_to_its_7_nearest_O_Å": [2.38, 2.388, 2.398, 2.408, 2.419], "mean_distance_from_Ti_to_its_3_nearest_O_Å": [1.963, 1.966, 1.974, 1.982, 1.992]}, "(-2/-3)_above_the_valence_band_eV": [4.687, 4.54, 4.403, 4.285, 4.183]}, "uniaxial_stress_along_[1 0 0]": {"strain_%": [-1.0, 0.0, 1.0], "stress_GPa": [-2.3, 0.0, 2.43], "volume_change_per_unit_strain": 0.47, "band_gap_eV": [5.296, 5.296, 5.285], "charge_-2": {"change_in_formation_energy_meV": [123, 0, -126], "mean_distance_from_Sr_to_its_7_nearest_O_Å": [2.4, 2.403, 2.408], "mean_distance_from_Ti_to_its_2_nearest_O_Å": [1.818, 1.821, 1.824]}, "charge_-3": {"change_in_formation_energy_meV": [180, 0, -185], "mean_distance_from_Sr_to_its_7_nearest_O_Å": [2.394, 2.398, 2.402], "mean_distance_from_Ti_to_its_3_nearest_O_Å": [1.976, 1.974, 1.973]}, "(-2/-3)_above_the_valence_band_eV": [4.46, 4.403, 4.344]}}, "run_times": ["HSE06 relaxation and search for lower states of the perfect supercell, in the DFT code (144 atoms): 37 s on one H200.", "HSE06 relaxation and search for lower states, in the DFT code, 2 runs (144 atoms): 44 to 51 s each on one H100.", "HSE06 relaxations and searches for lower states under strain of the perfect supercell, in the DFT code, 2 runs (144 atoms): 54 to 107 s each on one H100.", "HSE06 relaxations and searches for lower states under strain of the perfect supercell, in the DFT code (144 atoms): 51 s on one H200.", "HSE06 relaxations and searches for lower states under strain, in the DFT code, 2 runs (144 atoms): 217 to 423 s each on one H100.", "DD-r²SCAN relaxation and search for lower states of the perfect supercell, in the DFT code (144 atoms): 49 s on one H200.", "DD-r²SCAN relaxation and search for lower states, in the DFT code, 2 runs (144 atoms): 63 to 99 s each on one H100.", "r²SCAN relaxation and search for lower states of the perfect supercell, in the DFT code (144 atoms): 147 s on 8 vCPUs (AMD EPYC).", "r²SCAN relaxation and search for lower states, in the DFT code, 2 runs (144 atoms): 308 to 629 s each on 8 vCPUs (AMD EPYC 9755)."]}